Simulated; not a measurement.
{"series": "Local modes of B_Si–C_Si(+1) across hosts", "what_changes": "the host", "about": "These values are gathered from the members' own records, and the series may have further members that aren't given here. A pair of members is compared in the methods that have both. The methods disagree on it if two put it in opposite orders, each by more than any stated margin, and it's otherwise too close to tell if one is within that margin. Signs are counted likewise. A percentage is null where the mean size is within the margin. Agreement between methods doesn't show that they're right.", "quantities": [{"quantity": "the harmonic wavenumber of the highest local vibrational mode of the defect's light atoms and their neighbours, in cm⁻¹", "methods_and_checks": ["Plane-wave PAW DFT in VASP, by finite displacements, in cells of 64 to 224 sites. Each method relaxes the defect itself, on one fixed lattice. A mode counts as local only outside the host's phonon bands, so a defect with none may still vibrate faster than one whose mode lies in a gap between them. Another method's value is for the mode that is highest in r²SCAN, though it may not be that method's own highest. It's r²SCAN's value times their ratio, which may be from a smaller cell or fewer k-points. A small v is a vacancy. For modes of heavier atoms, r²SCAN passed a check against 45 measured lines in semiconductors, with none in an oxide. It found no mode for one. Its harmonic values of the rest were 2.0% off on average and 9% at worst, and its changes between defects in one host were 8% off, with the right sign in 269 of the 270 that were over 3%. HSE06 was about 2% off, and PBEsol and RPBE 3 to 4% too low."], "members": [{"member": "3C-SiC", "note": "In r²SCAN it lies 9% above the host's phonon bands. The light atom with the largest share is C (53%), which is nearest to C at 1.50 Å and C at 1.63 Å. Its form may be metastable in r²SCAN.", "r²SCAN": 1056.0, "HSE06": 1141.0, "PBEsol": 1018.0, "RPBE": 1013.0}, {"member": "4H-SiC", "note": "In r²SCAN it lies 9% above the host's phonon bands. The light atom with the largest share is C (52%), which is nearest to C at 1.50 Å and C at 1.62 Å. Its form may be metastable in r²SCAN. Its structure changed much as it was relaxed.", "r²SCAN": 1047.0, "HSE06": 1159.0, "PBEsol": 1008.0, "RPBE": 1005.0}, {"member": "β-Si₃N₄", "note": "In r²SCAN it lies 14% above the host's phonon bands. The light atom with the largest share is C (63%), which is nearest to N at 1.38 Å and N at 1.40 Å.", "r²SCAN": 1281.0, "HSE06": 1312.0, "PBEsol": 1286.0, "RPBE": 1279.0}], "agreement": {"margin": 10.0, "all methods": {"on_each_member's_sign": {"agree": 3, "disagree": 0}, "on_each_pair's_order": {"agree": 2, "disagree": 0, "too_close_to_tell": 1}}, "HSE06 against r²SCAN": {"on_each_member's_sign": {"agree": 3, "disagree": 0}, "on_each_pair's_order": {"agree": 2, "disagree": 0, "too_close_to_tell": 1}, "mean_difference": 76.0, "mean_absolute_difference_as_percent_of_the_mean_size": 6.7, "mean_absolute_difference_in_changes_between_members_as_percent_of_their_mean_size": 34.6}, "PBEsol against r²SCAN": {"on_each_member's_sign": {"agree": 3, "disagree": 0}, "on_each_pair's_order": {"agree": 2, "disagree": 0, "too_close_to_tell": 1}, "mean_difference": -24.0, "mean_absolute_difference_as_percent_of_the_mean_size": 2.4, "mean_absolute_difference_in_changes_between_members_as_percent_of_their_mean_size": 18.8}, "RPBE against r²SCAN": {"on_each_member's_sign": {"agree": 3, "disagree": 0}, "on_each_pair's_order": {"agree": 2, "disagree": 0, "too_close_to_tell": 1}, "mean_difference": -29.0, "mean_absolute_difference_as_percent_of_the_mean_size": 2.6, "mean_absolute_difference_in_changes_between_members_as_percent_of_their_mean_size": 17.5}}}]}